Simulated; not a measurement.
{"property": "wetting of a surface by a metal: the energies of its first pseudomorphic layers", "metal": "Pt", "substrate": "Al(111)", "series": ["Whole layers on Al(111), by the metal", "Whole layers of Pt, by the substrate"], "slab": "The slab was cut from the bulk crystal, and its lowest 2 atoms are held. Its cell has 8 atoms.", "method": "Plane-wave PAW DFT, with a dipole correction, a 17×17 k-mesh and 0.15 eV of Gaussian smearing, from which the energies are extrapolated to none. r²SCAN+rVV10 (cutoff 570 eV) chose the structures. PBEsol (420 eV), rev-vdW-DF2 (420 eV) and RPBE (420 eV) relaxed those again wherever they give a value, with no wider search. Each of these has its own lattice constant. In the DFT code each final energy had a search for lower electronic states with collinear spins, which doesn't try every magnetic order. There is no spin–orbit, zero-point or thermal term, and no vibrations were calculated. The free atom is in each method's lowest state, which needn't be the real atom's.", "search": "Each layer has one atom in the face's smallest cell. It was relaxed from each deep hollow of the best stack so far. Each method then relaxed the best again from a shifted start with no symmetry, while the other places may be saddles. The buried layer began as the first, with its atom and the substrate's top one swapped. The face's smallest cell allows nothing with a longer period, such as a slightly denser or looser layer, a dislocation, a ripple, or an alloy or antiferromagnetic order within a layer, any of which could lie lower. The clean face is unreconstructed too, which favours wetting where the real one reconstructs.", "definitions": "A layer's energy is the best stack's with it less the best without it, for each atom, over the unstrained bulk metal. If the first is negative, a whole layer is lower than large islands on this bare surface, so the metal wets it in equilibrium. If it's positive, this pseudomorphic layer alone doesn't wet.", "known_errors": "This method missed our own mark against measurements. In r²SCAN+rVV10 the first layer's sign gave the observed growth in 29 of 35 pairs, and wrongly said 'wets' in 1 and 'does not wet' in 5, while guessing that metals alone are wetted gets 29. Most of the latter misses are cobalt's. Real growth needn't be in equilibrium, and no nitride or carbide was among those pairs. On twelve of their own faces, metals' layers, which should be zero, were within 0.04 eV of it (about 1% of their cohesive energies). The smallest cell can hold a layer that isn't stable. Growing a stack layer by layer can miss a lower one. ", "doubts": ["Some of these results are doubtful; see the notes after them."], "layers'_energies_over_the_bulk_metal_eV": {"layer 1": {"r²SCAN+rVV10": -0.82, "PBEsol": -0.81, "rev-vdW-DF2": -0.8, "RPBE": -0.94}, "layer 2": {"r²SCAN+rVV10": 0.2, "PBEsol": 0.25, "rev-vdW-DF2": 0.22, "RPBE": 0.19}, "layer 3": {"r²SCAN+rVV10": 0.18, "PBEsol": 0.17, "rev-vdW-DF2": 0.17, "RPBE": 0.15}}, "agreement_on_the_sign": {"layer 1": "all 4 methods agree", "layer 2": "all 4 methods agree", "layer 3": "all 4 methods agree"}, "first_layer's_change_of_the_surface_energy_J_per_m2": {"r²SCAN+rVV10": -1.9, "PBEsol": -1.87, "rev-vdW-DF2": -1.81, "RPBE": -2.1}, "first_layer's_binding_against_free_atoms_eV": {"r²SCAN+rVV10": 6.93, "PBEsol": 7.23, "rev-vdW-DF2": 6.7, "RPBE": 5.77}, "first_layer_buried_under_the_substrate's_top_layer_over_lying_on_it_eV": {"r²SCAN+rVV10": -0.59, "PBEsol": -0.59, "rev-vdW-DF2": -0.57, "RPBE": -0.43}, "free_atom's_unpaired_electrons": {"r²SCAN+rVV10": 2.0, "PBEsol": 2.0, "rev-vdW-DF2": 2.0, "RPBE": 2.0}, "bulk_metal_cohesive_energy_eV": {"r²SCAN+rVV10": 6.11, "PBEsol": 6.41, "rev-vdW-DF2": 5.9, "RPBE": 4.83}, "in_r²SCAN+rVV10": {"surface_cell_ang": [[2.821, 0.0], [1.41, 2.443]], "bulk_metal": "fcc, with a = 3.926 Å", "principal_strains_of_the_layers_percent": {"against its own fcc (111)": [1.6, 1.6]}, "clean_slab": {"work_function_eV": 4.18}, "with 1 layer": {"neighbours_beneath_from_the_first_layer_up": ["3 Al at 2.51 Å, and straight above Al at a depth of 6.46 Å"], "top_layer's_other_places_over_this_one_eV": {"3 Al at 2.51 Å, and straight above Al at a depth of 4.18 Å": 0.05}, "Hirshfeld_moments_from_the_first_layer_up_muB": [0.0], "top_layer's_d_band_centre_within_-10_to_8_eV_of_the_Fermi_level_eV": -3.06, "work_function_eV": 4.91, "atoms_ang": ["Al 1.410 0.814 2.000", "Al 2.821 1.629 4.303", "Al 0.000 0.000 6.600", "Al 1.410 0.814 8.904", "Al 2.821 1.629 11.201", "Al 0.000 0.000 13.500", "Al 1.410 0.814 15.797", "Al 2.821 1.628 18.050", "Pt 4.232 2.443 19.961"]}, "with 2 layers": {"neighbours_beneath_from_the_first_layer_up": ["3 Al at 2.51 Å, and straight above Al at a depth of 6.47 Å", "3 Pt at 2.87 Å, and straight above Al at a depth of 6.54 Å"], "top_layer's_other_places_over_this_one_eV": {"3 Pt at 2.87 Å, and straight above Al at a depth of 4.27 Å": 0.03}, "Hirshfeld_moments_from_the_first_layer_up_muB": [0.0, 0.0], "top_layer's_d_band_centre_within_-10_to_8_eV_of_the_Fermi_level_eV": -1.99, "work_function_eV": 5.98, "atoms_ang": ["Al 1.410 0.814 2.000", "Al 2.821 1.629 4.303", "Al 0.000 0.000 6.600", "Al 1.410 0.815 8.908", "Al 2.821 1.630 11.212", "Al 0.000 0.001 13.521", "Al 1.410 0.816 15.813", "Al 2.821 1.631 18.083", "Pt 4.232 2.445 19.987", "Pt 5.642 3.260 22.350"]}, "with 3 layers": {"neighbours_beneath_from_the_first_layer_up": ["3 Al at 2.53 Å, and straight above Al at a depth of 6.50 Å", "2 Pt at 2.84 Å and 1 Pt at 2.85 Å, and straight above Al at a depth of 6.53 Å", "3 Pt at 2.79 Å, and straight above Al at a depth of 6.53 Å"], "top_layer's_other_places_over_this_one_eV": {"3 Pt at 2.81 Å, and straight above Pt at a depth of 4.63 Å": 0.06}, "Hirshfeld_moments_from_the_first_layer_up_muB": [0.03, 0.19, 0.19], "top_layer's_d_band_centre_within_-10_to_8_eV_of_the_Fermi_level_eV": -2.17, "work_function_eV": 5.82, "atoms_ang": ["Al 1.410 0.814 2.000", "Al 2.821 1.629 4.303", "Al 0.000 -0.002 6.603", "Al 1.410 0.810 8.911", "Al 2.821 1.623 11.214", "Al 0.000 -0.008 13.521", "Al 1.410 0.805 15.819", "Al 2.821 1.617 18.083", "Pt 4.232 2.431 20.020", "Pt 5.642 3.244 22.351", "Pt 7.052 4.057 24.614"]}, "with the buried layer": {"top_atoms_ang": ["Al 0.000 -0.004 13.519", "Al 1.410 0.810 15.784", "Pt 2.821 1.624 17.827", "Al 4.232 2.439 19.925"]}}, "notes_on_the_results": {"doubts": ["The program questioned the state or energy of the free atom in PBEsol (fractionally_occupied_shell) and the free atom in rev-vdW-DF2 (fractionally_occupied_shell)."]}, "run_times": ["r²SCAN+rVV10 relaxation of a bulk metal in the DFT code, 2 runs (1 atoms): 7 to 10 s each on 8 vCPUs (AMD EPYC).", "r²SCAN+rVV10 relaxation of a clean slab (8 atoms): 24 s on 16 vCPUs (AMD EPYC).", "r²SCAN+rVV10 relaxation of whole layers, with the search for lower states, in the DFT code, 8 runs (9 to 11 atoms): 72 to 213 s each on 8 vCPUs (AMD EPYC).", "r²SCAN+rVV10 relaxation of whole layers from a shifted start, with no symmetry, in the DFT code, 4 runs (9 to 11 atoms): 30 to 152 s each on 8 vCPUs (AMD EPYC).", "PBEsol relaxation of a bulk metal in the DFT code, 2 runs (1 atoms): 5 to 7 s each on 8 vCPUs (AMD EPYC).", "PBEsol relaxation of a clean slab (8 atoms): 3 s on 16 vCPUs (AMD EPYC).", "PBEsol relaxation of whole layers, with the search for lower states, in the DFT code, 4 runs (9 to 11 atoms): 45 to 75 s each on 8 vCPUs (AMD EPYC).", "PBEsol relaxation of whole layers from a shifted start, with no symmetry, in the DFT code, 4 runs (9 to 11 atoms): 15 to 57 s each on 8 vCPUs (AMD EPYC).", "rev-vdW-DF2 relaxation of a bulk metal in the DFT code, 2 runs (1 atoms): 6 to 9 s each on 8 vCPUs (AMD EPYC).", "rev-vdW-DF2 relaxation of a clean slab (8 atoms): 5 s on 16 vCPUs (AMD EPYC).", "rev-vdW-DF2 relaxation of whole layers, with the search for lower states, in the DFT code, 4 runs (9 to 11 atoms): 34 to 74 s each on 8 vCPUs (AMD EPYC).", "rev-vdW-DF2 relaxation of whole layers from a shifted start, with no symmetry, in the DFT code, 4 runs (9 to 11 atoms): 23 to 103 s each on 8 vCPUs (AMD EPYC).", "RPBE relaxation of a bulk metal in the DFT code, 2 runs (1 atoms): 6 to 8 s each on 8 vCPUs (AMD EPYC).", "RPBE relaxation of a clean slab (8 atoms): 4 s on 16 vCPUs (AMD EPYC).", "RPBE relaxation of whole layers, with the search for lower states, in the DFT code, 4 runs (9 to 11 atoms): 28 to 169 s each on 8 vCPUs (AMD EPYC, Intel Xeon).", "RPBE relaxation of whole layers from a shifted start, with no symmetry, in the DFT code, 4 runs (9 to 11 atoms): 19 to 43 s each on 8 vCPUs (AMD EPYC).", "r²SCAN+rVV10 single point of a clean slab, with the search for lower states, in the DFT code (8 atoms): 35 s on 16 vCPUs (AMD EPYC).", "r²SCAN+rVV10 states of a free atom in the DFT code (1 atoms): 323 s on 8 vCPUs (AMD EPYC).", "PBEsol single point of a clean slab, with the search for lower states, in the DFT code (8 atoms): 18 s on 16 vCPUs (AMD EPYC).", "PBEsol states of a free atom in the DFT code (1 atoms): 16 s on 8 vCPUs (AMD EPYC).", "rev-vdW-DF2 single point of a clean slab, with the search for lower states, in the DFT code (8 atoms): 20 s on 16 vCPUs (AMD EPYC).", "rev-vdW-DF2 states of a free atom in the DFT code (1 atoms): 41 s on 8 vCPUs (AMD EPYC).", "RPBE single point of a clean slab, with the search for lower states, in the DFT code (8 atoms): 19 s on 16 vCPUs (AMD EPYC).", "RPBE states of a free atom in the DFT code (1 atoms): 24 s on 8 vCPUs (AMD EPYC)."]}